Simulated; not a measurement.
{"reaction": "B(CH3)2(OCH3) + CH3OH → B(CH3)(OCH3)2 + CH4", "what": "Protolysis in the gas: the CH3O of CH3OH takes the place of CH3 on B, and that leaves with its H.", "about": "One reaction of two uncharged molecules in the gas. The first is a precursor for atomic layer or chemical vapour deposition, a fragment of one or the product of its earlier exchanges, and the other a co-reactant, etchant, by-product or radical that it may meet. Such reactions run where doses overlap, and are only analogues of those on a surface. The reaction was listed by rule, so the same pair may react faster in another way, and its molecules may never have been made. Each is taken as a monomer, though some, such as BH3 and many of Al's, dimerise. Formulas show which atoms are joined, and no multiple bonds.", "method": {"program": "PySCF 2.15.1, in Gaussian basis sets with density fitting. Elements beyond Kr have scalar-relativistic core potentials, and lighter ones no relativity.", "search": "The learned potential OrbMol-v2 searched each molecule's shapes, conformers and spins. It sought the path from random guesses with the bonds half made, and by drawing the free molecules together, and followed each saddle down on both sides. Isomers of one complex are taken to interconvert freely.", "structures": "The lowest few forms of each molecule and the lowest path's saddles were relaxed in ωB97X-D3(BJ), in def2-TZVP with def2-SVP on C and H. So were that path's intermediates, and the reactants' complex and the deepest one where the potential binds them by over 34 kJ/mol, in one whole spin. That functional also gave the harmonic vibrations (by finite differences), the dipoles, the Mayer bond orders and the Hirshfeld charges, whose free atoms are spherical, spin-restricted Hartree–Fock ones.", "energies": "Single points on those structures in def2-TZVPD, with no counterpoise correction. ωB97M-V is the main method, and each molecule has the spin that is lowest in it. Open shells are unrestricted, and so is a singlet saddle, pair's complex or molecule with a partly filled d shell, where ωB97X-D3(BJ) finds that lower. Those states were tested for stability only in that functional, from which the others start. The d⁰ molecules of Cr, Ru and Os were tested too, unless a doubt says otherwise, but are taken as open shells only where all four functionals prefer that by 8 kJ/mol or more, since exact exchange favours it. Other singlet molecules are restricted and untested. r²SCAN has no exact exchange, and usually puts barriers too low. Spin–orbit coupling is left out, but for the levels of free O, OH and halogen atoms, which are from separate first-order PBE0 runs in our DFT code.", "CCSD(T)": "On restricted Hartree–Fock orbitals with a frozen core, in def2-TZVPP, plus MP2's change on going to def2-QZVPP. It isn't extrapolated to a complete basis. Transition metals' outer s and p shells, and the d shells of Ga to Br and In to I, are correlated in these valence bases with no counterpoise correction, which overbinds their saddles and complexes (by up to 26 kJ/mol, or 39%, in a few tests in MP2).", "thermal_terms": "Ideal gases at 1 bar, of rigid rotors with unscaled harmonic vibrations, each in one conformer. The entropy of modes under about 100 cm⁻¹ is damped by Grimme's formula. All the methods share these terms.", "rates": "Transition-state theory from the free reactants over each saddle, with Eckart's tunnelling. That is in series with their meeting, as hard spheres 5 Å across, and with the products' parting, by detailed balance with such a meeting (or for a single product, with its falling apart at kT/h). They're forward rates, in the limit of high pressure, with any complex in a steady state. An error of 10 kJ/mol changes one eightfold at 300 °C. The shared entropies' error can be tenfold too, and isn't in the spread."}, "known_errors": ["Against measurements on small molecules, ωB97M-V missed three of our five marks. Its reaction enthalpies are off by 7 kJ/mol on average (8%) in 27 cases with no transition metal, which passed, and by 20 (24%) in 14 with one, which missed. Its 16 rates of abstraction are off threefold on average, which passed. Its 12 other rates are off twentyfold, and their changes between like cases by 106%, which missed. The worst are its only two of transition metals: Ti(NMe2)4 with NH3 is ten million times too slow, for no known reason, and Fe(CO)4 with H2, which changes spin, 20,000 times too fast. Its 20 activation energies are off by 7 kJ/mol (42%), which missed. In that order CCSD(T), which lacks that Ti case, is off by 6%, 16%, elevenfold, eightfold and 21%. Four more cases have no calculated rate. Nearly all the rates are of silanes and germanes, and none is of Mo, W, Ru, Rh or Ir, nor of an exchange between centres, a silylation, an addition to an oxo or a transfer of O.", "In 47 random cases with a rate, most of them small, a separate search from other random starts gave one over ten times higher in 1 (2%), by 300,000 times, and over ten times lower in 2.", "DFT refines only the potential's lowest saddle for a stage, unless that fails. "], "molecules": {"B(CH3)2(OCH3)": {"spin": "singlet", "reacting_bonds": ["B–C 1.58 Å, order 1.18"], "charges_e": ["B +0.22"], "dipole_D": 1.44, "symmetry_number": 1}, "CH3OH": {"spin": "singlet", "reacting_bonds": ["H–O 0.96 Å, order 0.98"], "dipole_D": 1.78, "symmetry_number": 1}, "B(CH3)(OCH3)2": {"spin": "singlet", "reacting_bonds": ["B–O 1.37 Å, order 1.34"], "charges_e": ["B +0.26"], "dipole_D": 1.51, "symmetry_number": 1}, "CH4": {"spin": "singlet", "reacting_bonds": ["H–C 1.10 Å, order 1.00"], "dipole_D": 0.0, "symmetry_number": 12}}, "reaction_enthalpy_at_298_K_kJ_mol": {"ωB97M-V": -136.3, "PW6B95-D3(BJ)": -139.3, "PBE0-D3(BJ)": -131.3, "r²SCAN-D4": -139.3, "CCSD(T)": -136.9, "range": "8.0 kJ/mol, 6% of their mean size", "signs": "agree"}, "of_which_zero_point_kJ_mol": 0.3, "reaction_entropy_at_298_K_J_mol_K": -30.8, "ωB97M-V_reaction_free_energy_at_1_bar_kJ_mol": {"100 °C": -124.8, "200 °C": -121.6, "300 °C": -118.4, "400 °C": -115.1}, "paths": [{"whole_spin": "singlet", "tries": 176, "path": "The lowest found. A lower one may exist.", "stages": [{"saddle_between": "the reactants' complex and the products' complex, by descents on the potential, whose saddle is like this one", "imaginary_mode_cm-1": "1400i", "enthalpy_over_the_free_reactants_at_298_K_kJ_mol": {"ωB97M-V": 114.6, "PW6B95-D3(BJ)": 117.1, "PBE0-D3(BJ)": 106.2, "r²SCAN-D4": 99.3, "CCSD(T)": 118.9, "range": "19.6 kJ/mol, 18% of their mean size", "signs": "agree"}, "of_which_zero_point_kJ_mol": -3.3, "entropy_at_298_K_J_mol_K": -176.2, "parting": ["B–C 1.85 Å, order 0.72", "H–O 1.20 Å, order 0.44"], "forming": ["B–O 1.61 Å, order 0.65", "H–C 1.41 Å, order 0.41"], "other_bonds_between_the_two": ["B–H 1.49 Å, order 0.16"], "charge_on_the_first_reactants_atoms_e": -0.09, "structure_Å": "C 0.00 0.00 0.00; H -0.36 -0.87 -0.58; H -0.86 0.45 0.53; H 0.39 0.75 -0.71; O 0.97 -0.37 0.96; B 2.16 -0.98 0.58; C 3.12 -1.40 1.77; H 3.34 -0.51 2.39; H 2.62 -2.13 2.43; H 4.08 -1.83 1.46; C 3.12 0.07 -0.61; H 2.76 0.42 -1.59; H 3.02 0.92 0.07; H 4.19 -0.19 -0.68; C 2.59 -3.36 -0.43; H 3.68 -3.21 -0.50; H 2.37 -3.86 0.53; H 2.26 -4.01 -1.26; O 1.88 -2.14 -0.52; H 2.51 -1.18 -0.86"}]}], "rates": {"°C": [100, 200, 300, 400], "log10_rate_constant_cm3_per_molecule_and_s": {"ωB97M-V": [-31.0, -27.7, -25.5, -23.8], "PW6B95-D3(BJ)": [-31.3, -28.0, -25.7, -24.0], "PBE0-D3(BJ)": [-29.8, -26.8, -24.7, -23.2], "r²SCAN-D4": [-28.8, -26.0, -24.1, -22.6], "CCSD(T)": [-31.6, -28.2, -25.9, -24.2], "range": [2.8, 2.2, 1.8, 1.6]}, "ωB97M-V_log10_chance_per_collision": [-21.6, -18.4, -16.2, -14.6], "ωB97M-V_limited_at_300_°C_by": "a saddle", "ωB97M-V_tunnelling_factor_at_the_highest_saddle": [5.0, 2.4, 1.8, 1.5]}, "run_times": ["search over shapes, conformers and spins, with the learned potential OrbMol-v2, 4 runs (5 to 15 atoms): 9 to 72 s each on 4 vCPUs (AMD EPYC, Intel Xeon).", "ωB97X-D3(BJ) relaxations and vibrations, and single points in four functionals, in PySCF, 3 runs (5 to 14 atoms): 15 to 316 s each on 4 vCPUs (AMD EPYC, Intel Xeon).", "ωB97X-D3(BJ) relaxations and vibrations, and single points in four functionals, in PySCF (15 atoms): 466 s on 8 vCPUs (AMD EPYC).", "search for a reaction's path, with the learned potential OrbMol-v2, 2 runs (20 atoms): 496 to 617 s each on 16 vCPUs (AMD EPYC).", "ωB97X-D3(BJ) saddle search and vibrations, and single points in four functionals, in PySCF (20 atoms): 690 s on 8 vCPUs (AMD EPYC).", "CCSD(T) in a triple-zeta basis, and MP2 in that and a quadruple-zeta one, in PySCF, 2 runs (15 to 20 atoms): 836 to 3,449 s each on 16 vCPUs (AMD EPYC, Intel Xeon).", "CCSD(T) in a triple-zeta basis, and MP2 in that and a quadruple-zeta one, in PySCF (14 atoms): 494 s on 8 vCPUs (Intel Xeon).", "CCSD(T) in a triple-zeta basis, and MP2 in that and a quadruple-zeta one, in PySCF, 2 runs (5 to 6 atoms): 7 to 21 s each on 4 vCPUs (AMD EPYC)."]}